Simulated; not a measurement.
{"property": "cleavage with guests", "host": "TiN", "host_structure": "rock-salt", "plane": "(1 0 0)", "guest": "Pt on Ti sites", "coverage": "2.79 per nm², which is 1 in 4 of the plane's own cells", "series": ["The cleavage of rock-salt TiN on (1 0 0), with guests on Ti sites, 1 in 4 cells", "The cleavage of rock-salt TiN on (1 0 0), with Pt on Ti sites"], "definition": "The guests lie in an ordered sheet at the cut. The work of separation is the energy to part the crystal at a cut, per unit area, and so is the sum of the two new faces' energies. The rigid one moves the two sides apart with no atom relaxed, and the traction is its slope with the opening. The relaxed work's change for each guest is the guest's energy on the new face less that in the crystal, which is the segregation energy in Rice and Wang's theory of embrittlement. A negative one weakens the crystal. The number of guests is fixed, as in a fast fracture, and every cell is neutral. The relaxed work takes them from their lowest form in the crystal to their lowest on a face, and the rigid one parts the crystal as it has relaxed around them. The rigid values are those of one cut. The cut one layer further along, or one that leaves the guests on the other half, can be weaker. Other defects of the same atoms in the crystal, such as an interstitial guest beside a vacancy, weren't searched, and may be lower. The z axis is the plane's normal, so a slab's upper face is (1 0 0).", "method": "r²SCAN in VASP 6.6.1 (a patched build), on 48 sites that are 12.7 Å thick, in a cell of 5.98 × 5.98 Å, with about 12.5 Å of vacuum once they're apart. The learned potential PET-MAD ranked the plane's cuts, of which r²SCAN's lowest was taken, and searched the clean faces for a reconstruction in this cell. It then relaxed the guest from the faces' outermost Ti sites, and from each sort of Ti site in the crystal, in 22 relaxations. r²SCAN relaxed the lowest forms, and every value and structure here is DFT's. In the crystal the plane's lattice and the cell's lean were held, and its height relaxed on the coarser mesh, so the traction at no opening isn't quite zero. Moments were tried with the guest in the crystal and on a face. In the guest's relaxations, the host's own atoms were given moments only on a face whose clean form has some. Proposed forms in which a layer peels off were left out, since in a metastable crystal they begin another phase. So were clean faces on which the search's heat or hard shakes had put an atom on another element's site, or sunk one metal below another, which takes diffusion. The slab's middle, with 16 of its atoms, was held as in the crystal. The rest was relaxed on 16 k-points, and the energy is on 49 k-points, with Methfessel–Paxton smearing of 0.2 eV and, where its faces differ, a dipole correction. A relaxation had that only if the slab has a gap and its two vacuum levels differ by over 1 eV. The closed cell has the same points in the plane, and its cut was opened by lengthening its third vector, with fewer points along that as it opens, which can move the curve's tail by up to 3% of the work. All values are from plane waves to 600 eV and the PAW datasets Ti_sv_GW, N_GW_new and Pt_sv_GW. Stresses were corrected for the basis's Pulay stress. Moments, parallel on each face, were tried on any d elements among the atoms that lose bonds, and then also on any C or N that loses about three or more. A magnetic state is given if it's over 4 meV lower, so where moments are just setting in, a traction can be too high by a few per cent of the peak. PBEsol, RPBE and r²SCAN+rVV10 repeated the key energies, and the traction at r²SCAN's peak, as single points on its structures, strained to their own lattices, but for r²SCAN+rVV10, which is on r²SCAN's. The other functionals had the starting moments of r²SCAN's magnetic states, and tried no others. Bader's charges are from critic2. Neighbours are listed out to 2.58 Å, or to 1.22 times the nearest one's distance if that is more, and gaps are those on the k-mesh. There is no spin–orbit coupling, zero-point motion or temperature.", "known_errors": "Values of this sort haven't been checked against measurements. In a few tests, a finer k-mesh, a thicker slab or single points in a second code, our DFT code, moved a guest's change in the relaxed work by about 0.01 eV, or under 1% of its cell's work. A harder search of 9 random cases moved none by over 0.01 eV. Those forms are included, but a face, or a guest on a site, may have a lower one too. The changes in the rigid work and the traction depend far more on the guest's form, and on how it lies to the cut: with N in AlN, two equally low forms give the first as 0.0 and −1.0 eV. ", "change_in_the_relaxed_work_eV_per_guest": {"r2SCAN": -2.06, "PBEsol": -2.08, "RPBE": -1.88, "r2SCAN+rVV10": -2.05}, "agreement_on_that_change": "The methods agree on the sign. They span 0.2 eV, or 10% of their mean size.", "change_in_the_relaxed_work_percent": {"r2SCAN": -31.2, "PBEsol": -31.7, "RPBE": -40.4, "r2SCAN+rVV10": -25.7}, "change_in_the_rigid_work_eV_per_guest": {"r2SCAN": -1.51, "PBEsol": -1.38, "RPBE": -1.43, "r2SCAN+rVV10": -1.47}, "change_in_the_peak_traction_percent": {"r2SCAN": -23.7, "PBEsol": -22.3, "RPBE": -26.2, "r2SCAN+rVV10": -22.3}, "agreement_on_the_traction's_change": "The methods agree on the sign. They span 3.9 percentage points, or 17% of their mean size.", "relaxed_work_of_separation_J_per_m2": {"with_guests": {"r2SCAN": 2.04, "PBEsol": 2.03, "RPBE": 1.219, "r2SCAN+rVV10": 2.66}, "clean": {"r2SCAN": 2.96, "PBEsol": 2.98, "RPBE": 2.04, "r2SCAN+rVV10": 3.58}}, "peak_traction_GPa": {"with_guests": {"r2SCAN": 24.4, "PBEsol": 26.1, "RPBE": 19.9, "r2SCAN+rVV10": 26.4}, "clean": {"r2SCAN": 32.0, "PBEsol": 33.5, "RPBE": 26.9, "r2SCAN+rVV10": 34.0}}, "cut": {"bonds_broken_in_the_cell": "8 Ti–N of 2.12 Å", "outermost_atoms": "4 Ti + 4 N on both faces", "gap_between_its_atomic_planes_ang": 2.12}, "perfect_crystal_r2SCAN": {"space_group": "Fm-3m (225)", "conventional_cell_to_which_the_indices_refer": {"a_ang": 4.231}, "atoms": [{"element": "Ti", "neighbours_ang": "6 N at 2.116", "bader_charge_e": 1.83}, {"element": "N", "neighbours_ang": "6 Ti at 2.116", "bader_charge_e": -1.83}]}, "guest_in_the_crystal_r2SCAN": {"distance_from_the_cut's_middle_ang": 0.52, "neighbours_ang": "1 N at 1.941, 1 N at 2.286, 2 N at 2.322, 1 N at 2.357", "bader_charge_e": 0.2, "expansion_along_the_normal_on_the_coarser_mesh_ang": 0.19, "that_on_the_finer_mesh_estimated_from_its_remaining_stress_ang": 0.16, "starts_on_the_coarser_mesh": [{"start": "one of the search's", "energy_eV": 0.49, "distance_from_the_cut's_middle_ang": 1.09, "neighbours_ang": "4 N at 2.188, 2 N at 2.382"}, {"start": "one of the search's", "ended": "as the one given"}], "structure": {"cell_ang": [[5.984, 0.0, 0.0], [0.0, 5.984, 0.0], [0.0, 0.0, 12.882]], "atoms_ang": ["Ti 2.993 2.969 1.111", "N -1.498 1.471 1.036", "Ti 4.488 4.461 3.364", "N 0.006 2.960 3.227", "Ti 5.992 5.968 5.361", "N 1.495 4.462 5.387", "Ti 7.479 7.455 7.454", "N 2.989 5.960 7.498", "Ti 8.992 8.963 9.646", "N 4.489 7.452 9.642", "N 6.071 8.863 11.719", "Ti 2.989 5.960 1.123", "N -1.491 4.456 1.390", "Ti 4.487 7.455 3.200", "N 0.005 5.966 3.228", "Ti 5.992 8.941 5.365", "N 1.495 7.454 5.377", "Ti 7.481 10.446 7.564", "N 2.989 8.947 7.499", "Ti 8.991 11.927 9.641", "N 4.490 10.444 9.528", "Ti 10.468 13.433 11.713", "N 6.076 12.024 11.717", "Ti 5.976 2.973 1.097", "N 1.494 1.471 1.083", "Ti 7.478 4.462 3.200", "N 2.984 2.960 3.228", "Ti 8.966 5.967 5.360", "N 4.488 4.462 5.379", "Ti 10.472 7.453 7.564", "N 5.987 5.960 7.499", "Ti 11.955 8.963 9.649", "N 7.481 7.453 9.610", "Ti 13.469 10.450 11.713", "N 8.894 8.858 11.717", "Ti 5.981 5.957 1.111", "N 1.495 4.463 1.036", "Ti 7.477 7.457 3.317", "N 2.984 5.966 3.229", "Ti 8.966 8.941 5.361", "N 4.488 7.454 5.387", "Ti 10.473 10.445 7.439", "N 5.987 8.947 7.500", "Ti 11.955 11.925 9.646", "N 7.481 10.444 9.642", "Ti 13.463 13.439 11.842", "N 8.890 12.028 11.716", "Pt 10.446 10.472 12.332"]}}, "guest_on_a_face_r2SCAN": {"face": "upper", "height_over_the_host's_outermost_atom_ang": 0.29, "neighbours_ang": "4 N at 2.181, 1 N at 2.626", "bader_charge_e": 0.52, "work_function_eV": {"upper_face": 3.65, "lower_face": 2.76}, "starts_on_the_coarser_mesh": [{"start": "one of the search's", "ended": "as the one given"}], "structure": {"cell_ang": [[5.984, 0.0, 0.0], [0.0, 5.984, 0.0], [0.0, 0.0, 23.1]], "atoms_ang": ["Ti 2.992 2.991 6.369", "N -1.496 1.496 6.195", "Ti 4.488 4.488 8.397", "N 0.001 2.991 8.355", "Ti 5.984 5.984 10.481", "N 1.496 4.488 10.481", "Ti 7.480 7.480 12.597", "N 2.992 5.984 12.597", "Ti 8.992 8.991 14.713", "N 4.488 7.480 14.742", "N 6.017 8.944 16.904", "Ti 2.992 5.985 6.369", "N -1.496 4.488 6.213", "Ti 4.488 7.480 8.370", "N 0.001 5.984 8.355", "Ti 5.984 8.976 10.481", "N 1.496 7.480 10.481", "Ti 7.480 10.472 12.597", "N 2.992 8.976 12.597", "Ti 8.992 11.952 14.713", "N 4.488 10.472 14.568", "Ti 10.473 13.464 16.731", "N 6.017 12.000 16.904", "Ti 5.985 2.991 6.369", "N 1.496 1.496 6.211", "Ti 7.480 4.488 8.370", "N 2.992 2.991 8.355", "Ti 8.977 5.984 10.481", "N 4.488 4.488 10.481", "Ti 10.473 7.480 12.597", "N 5.984 5.984 12.597", "Ti 11.953 8.991 14.713", "N 7.480 7.480 14.769", "Ti 13.465 10.472 16.731", "N 8.944 8.944 16.904", "Ti 5.985 5.985 6.369", "N 1.496 4.488 6.195", "Ti 7.480 7.480 8.394", "N 2.992 5.984 8.355", "Ti 8.977 8.976 10.481", "N 4.488 7.480 10.481", "Ti 10.473 10.472 12.597", "N 5.984 8.976 12.597", "Ti 11.953 11.952 14.713", "N 7.480 10.472 14.742", "Ti 13.465 13.464 16.769", "N 8.944 12.000 16.904", "Pt 10.473 10.472 17.194"]}}, "clean_slab_r2SCAN": {"work_function_eV": 2.76, "largest_move_from_the_crystal's_sites_ang": 0.13}, "rigid_opening_with_guests_r2SCAN": {"columns": ["opening_ang", "energy_J_per_m2", "traction_GPa"], "rows": ["0 | 0.0 | 0.18", "0.25 | 0.392 | 23.7", "0.33 | 0.587 | 24.4", "0.45 | 0.875 | 23.1", "0.65 | 1.293 | 18.5", "0.9 | 1.698 | 13.7", "1.4 | 2.216 | 7.51", "2.2 | 2.628 | 3.2", "apart | 2.966 | –"]}, "rigid_opening_clean_r2SCAN": {"columns": ["opening_ang", "energy_J_per_m2", "traction_GPa"], "rows": ["0 | 0.0 | -0.44", "0.25 | 0.461 | 29.4", "0.38 | 0.867 | 32.0", "0.45 | 1.091 | 31.7", "0.65 | 1.693 | 27.5", "0.9 | 2.293 | 19.7", "1.4 | 2.967 | 8.1", "2.2 | 3.341 | 2.48", "apart | 3.642 | –"]}, "run_times": ["r²SCAN relaxation of the crystal, in VASP (2 atoms): 165 s on 16 vCPUs (AMD EPYC).", "a search of cuts and their faces on the learned potential PET-MAD (12 atoms): 107 s on 16 vCPUs (AMD EPYC).", "r²SCAN relaxation of a slab, in VASP (12 atoms): 545 s on 16 vCPUs (AMD EPYC).", "r²SCAN trial of moments, in VASP (12 atoms): 229 s on 16 vCPUs (AMD EPYC).", "r²SCAN relaxation of a slab, from a shake, in VASP (12 atoms): 554 s on 16 vCPUs (AMD EPYC).", "a search of faces in a wider cell on the learned potential PET-MAD (48 atoms): 321 s on 16 vCPUs (Intel Xeon).", "r²SCAN relaxation of a slab, in VASP, 2 runs (48 atoms): 872 to 2,976 s each on 32 vCPUs (AMD EPYC, Intel Xeon).", "r²SCAN trial of moments, in VASP, 3 runs (48 atoms): 1,934 to 2,913 s each on 32 vCPUs (AMD EPYC, Intel Xeon).", "r²SCAN relaxation of a slab, from a shake, in VASP (48 atoms): 5,704 s on 32 vCPUs (AMD EPYC).", "a search of a guest's sites on the learned potential PET-MAD (48 atoms): 142 s on 16 vCPUs (AMD EPYC).", "r²SCAN single point of the closed cell, in VASP, 3 runs (48 atoms): 550 to 2,153 s each on 32 vCPUs (AMD EPYC, Intel Xeon).", "r²SCAN single point of a slab, in VASP, 4 runs (48 atoms): 1,246 to 8,980 s each on 32 vCPUs (AMD EPYC, Intel Xeon).", "r²SCAN single point of a partly opened cut, in VASP, 14 runs (48 atoms): 1,001 to 2,982 s each on 32 vCPUs (AMD EPYC, Intel Xeon).", "PBEsol relaxation of the crystal, in VASP (2 atoms): 27 s on 16 vCPUs (AMD EPYC).", "PBEsol single point of the closed cell, in VASP, 2 runs (48 atoms): 704 to 1,661 s each on 32 vCPUs (AMD EPYC).", "PBEsol single point of a slab, in VASP, 4 runs (48 atoms): 696 to 1,809 s each on 32 vCPUs (AMD EPYC).", "PBEsol single point of a partly opened cut, in VASP, 2 runs (48 atoms): 617 to 1,979 s each on 32 vCPUs (AMD EPYC, Intel Xeon).", "RPBE relaxation of the crystal, in VASP (2 atoms): 20 s on 16 vCPUs (AMD EPYC).", "RPBE single point of the closed cell, in VASP, 2 runs (48 atoms): 833 to 1,444 s each on 32 vCPUs (AMD EPYC, Intel Xeon).", "RPBE single point of a slab, in VASP, 4 runs (48 atoms): 942 to 1,076 s each on 32 vCPUs (AMD EPYC).", "RPBE single point of a partly opened cut, in VASP, 2 runs (48 atoms): 990 to 1,845 s each on 32 vCPUs (AMD EPYC).", "r²SCAN+rVV10 single point of the closed cell, in VASP, 2 runs (48 atoms): 923 to 1,959 s each on 32 vCPUs (AMD EPYC).", "r²SCAN+rVV10 single point of a slab, in VASP, 4 runs (48 atoms): 1,050 to 4,346 s each on 32 vCPUs (AMD EPYC, Intel Xeon).", "r²SCAN+rVV10 single point of a partly opened cut, in VASP, 2 runs (48 atoms): 1,867 to 2,213 s each on 32 vCPUs (AMD EPYC).", "r²SCAN relaxation of the crystal with its guest, in VASP, 3 runs (48 atoms): 1,413 to 6,322 s each on 32 vCPUs (AMD EPYC, Intel Xeon)."]}